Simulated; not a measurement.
{"series": "Adsorption of the compounds MF3 on bare α-quartz SiO₂(0001), closed by siloxane bridges", "what_changes": "the central atom M", "about": "These values are gathered from the members' own records, and the series may have further members that aren't given here. A pair of members is compared in the methods that have both. The methods disagree on it if two put it in opposite orders, each by more than any stated margin, and it's otherwise too close to tell if one is within that margin. Signs are counted likewise. A percentage is null where the mean size is within the margin. Agreement between methods doesn't show that they're right.", "quantities": [{"quantity": "adsorption energy, in eV", "methods_and_checks": ["Plane-wave PAW DFT, with one adsorbate in a periodic slab's cell. A learned potential proposed the poses, r²SCAN+rVV10 relaxed the best, and the other functionals took its lowest structure, which they relaxed again on metals and left as it was elsewhere, so another form may be lower in them. Each value is for the lowest structure found in which the adsorbate stays whole, counted from the clean slab and the free adsorbate, and is negative for binding. A member that reacted in every start, or in effect in its lowest structure, is missing. Reactions weren't searched for and no barrier was calculated, so a member with no remark on a lower product may be only metastable too. Members can also differ in their cell, as each one's coverage shows, and unlike surfaces in their slab's thickness and in how fully they're ended."], "members": [{"member": "BF3", "note": "0.7 per nm²; no bond to the surface; its class is unchecked against measurements", "r²SCAN+rVV10": -0.31, "rev-vdW-DF2": -0.22, "RPBE-D3": -0.18, "HSE06-D3": -0.24, "ωB97M-V": -0.29}, {"member": "NF3", "note": "0.7 per nm²; no bond to the surface; its class is unchecked against measurements", "r²SCAN+rVV10": -0.2, "rev-vdW-DF2": -0.14, "RPBE-D3": -0.1, "HSE06-D3": -0.12, "ωB97M-V": -0.18}, {"member": "ClF3", "note": "0.7 per nm²; no bond to the surface; its class is unchecked against measurements", "r²SCAN+rVV10": -0.35, "rev-vdW-DF2": -0.28, "RPBE-D3": -0.25, "HSE06-D3": -0.29, "ωB97M-V": -0.32}], "agreement": {"margin": 0.05, "all methods": {"on_each_member's_sign": {"agree": 3, "disagree": 0}, "on_each_pair's_order": {"agree": 2, "disagree": 0, "too_close_to_tell": 1}}, "rev-vdW-DF2 against r²SCAN+rVV10": {"on_each_member's_sign": {"agree": 3, "disagree": 0}, "on_each_pair's_order": {"agree": 2, "disagree": 0, "too_close_to_tell": 1}, "mean_difference": 0.0733, "mean_absolute_difference_as_percent_of_the_mean_size": 25.6, "mean_absolute_difference_in_changes_between_members_as_percent_of_their_mean_size": 20.0}, "RPBE-D3 against r²SCAN+rVV10": {"on_each_member's_sign": {"agree": 3, "disagree": 0}, "on_each_pair's_order": {"agree": 2, "disagree": 0, "too_close_to_tell": 1}, "mean_difference": 0.11, "mean_absolute_difference_as_percent_of_the_mean_size": 38.4, "mean_absolute_difference_in_changes_between_members_as_percent_of_their_mean_size": 20.0}, "HSE06-D3 against r²SCAN+rVV10": {"on_each_member's_sign": {"agree": 3, "disagree": 0}, "on_each_pair's_order": {"agree": 2, "disagree": 0, "too_close_to_tell": 1}, "mean_difference": 0.07, "mean_absolute_difference_as_percent_of_the_mean_size": 24.4, "mean_absolute_difference_in_changes_between_members_as_percent_of_their_mean_size": 13.3}, "ωB97M-V against r²SCAN+rVV10": {"on_each_member's_sign": {"agree": 3, "disagree": 0}, "on_each_pair's_order": {"agree": 2, "disagree": 0, "too_close_to_tell": 1}, "mean_difference": 0.0233, "mean_absolute_difference_as_percent_of_the_mean_size": 8.1, "mean_absolute_difference_in_changes_between_members_as_percent_of_their_mean_size": 6.7}}}]}